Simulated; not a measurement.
{"formula": "BaCu3In3", "space_group": "Pmmn", "property": "Bader charges", "method": {"name": "r²SCAN, with Bader's analysis of the density", "program": "our DFT code", "known_error": "In our tests on over 100 crystals, our DFT code's and VASP's mean charges of an element differed by 0.01 e in the median, and by about 0.3 e at most, in perchlorates, where our DFT code's match a calculation with all the electrons."}, "notes": ["Sites are numbered by element in the order of the structure's list, and are given only where an element's atoms differ by 0.05 e or more.", "A Bader charge is not an oxidation state: in a salt it's usually smaller, and in an alloy it also counts how the atoms share the space.", "Our own script averages the atoms' charges, and gives any maximum of the density on a bond between two like atoms of a non-metal or metalloid to those atoms.", "Electrons between the atoms, as in an electride, count as an atom's unless the density has a maximum there."], "values": {"mean_charges_e": {"Ba": 1.19, "Cu": -0.42, "In": 0.02}, "charges_of_unlike_sites_e": {"Cu1": -0.49, "Cu2": -0.39, "In1": 0.17, "In2": -0.05}, "mean_basin_volumes_Å3": {"Ba": 25.6, "Cu": 17.8, "In": 23.2}}, "structure": {"origin_choice": 2, "cell": {"a": 4.418, "b": 7.678, "c": 8.78}, "sites": [["Ba", "2a", 0.25, 0.25, 0.2297], ["Cu", "2b", 0.25, 0.75, 0.4494], ["Cu", "4e", 0.25, 0.0271, 0.9277], ["In", "2b", 0.25, 0.75, 0.1302], ["In", "4e", 0.25, 0.0572, 0.6194]], "relaxed_in": "r²SCAN", "starting_structure": "a guess, made by putting other elements into a structure that a learned potential had relaxed, and scaling its cell"}, "ground_state": {"method": "r²SCAN", "program": "our DFT code", "energy_above_hull_meV_per_atom": 114, "magnetic_order": "none"}, "run_times": {"this_property": ["Our DFT code, r²SCAN single point with Bader charges (14 atoms, 320 k-points): 32 s on 16 vCPUs (Intel Xeon)."]}}